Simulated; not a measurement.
{"material": "P-4m2 Ga₂AsP(001) [zincblende (100)] on P6₃/mmc Al₅C₃N(0001)", "family": "junctions of semiconductors and insulators", "design": {"substrate": "Al5C3N", "film": "Ga2AsP", "fit": 1}, "method": "One abrupt interface between two stoichiometric slabs in vacuum, at 0 K, with the film strained to the substrate. Indices are on the axes of each space group's standard setting. Each crystal was relaxed beforehand in r²SCAN+rVV10 in VASP. The learned potential PET-MAD ranked its faces and endings, and with D3 chose the arrangement, and but for magnetic metals and some other magnets set the film's thinning and inner displacements and each slab's far face, which DFT holds as they are. r²SCAN+rVV10 in our DFT code (PAW, 480 eV, dipole correction) relaxed up to 6 Å on each side of the interface, and the same atoms of each slab alone, for up to three pairs of endings. The values are those of the pair with the highest work of separation less the cost of its two cuts, which is the potential's less what the bare slabs gain in DFT. Band edges are those of the unstrained bulk crystals in HSE06, plus any spin–orbit shift from r²SCAN in VASP, lined up by the atoms' potentials in each slab's middle, and followed to the interface along any field there.", "check_against_measurements": {"summary": "The valence offsets were compared with published measurements on 103 pairs, whatever face was measured, and the conduction offsets on 40, many of them derived from measured gaps. They were 0.91 and 0.93 eV off (root mean square). Half of the valence offsets were within 0.38 eV, but 19 missed by over 1 eV, and the worst by 3.9 eV. Sorted afterwards, those with a face that is said to be made neutral by a partly filled plane, or with a warning of a field, did no better than predicting no change, and those with a gap of over 6 eV were about 1.2 eV off. The work and the dipole are unchecked. About a fifth of the library was added after this comparison: most of its magnets, ordered alloys and semimetals, every crystal of over 24 atoms, and those with Pr, Nd or a noble gas.", "properties": {"valence offset": {"bar": "missed, with a mean error in a change of 0.92 eV, against a bar of 0.35 and 1.76 for predicting no change", "least_change_taken_as_resolved": "0.95 eV"}, "conduction offset": {"bar": "missed, with a mean error in a change of 0.70 eV, against a bar of 0.35 and 1.42 for predicting no change", "least_change_taken_as_resolved": "0.95 eV"}}}, "warnings": ["Under this face, Ga₂AsP's ordered cell has planes with unlike shares of As and P, where a random alloy's are alike. So its bare levels and the values belong to this ordering and ending, and needn't be the alloy's.", "Ga₂AsP is a small ordered cell, which stands for a crystal whose mixed atoms are usually disordered. Its gap and band edges may differ from a random one's by a few tenths of an eV.", "Nothing tests how far the two crystals would react in time, or whether this interface could be grown. Other faces, endings or oxygen contents can give very different values."], "caution": "Some of these results are doubtful; see the notes after them.", "substrate": {"formula": "Al5C3N", "space_group": "P6_3/mmc", "lattice_lengths_A": [3.322, 3.322, 20.757], "face": "(0001)", "cells_in_the_ending": 1, "outer_planes_before_relaxing": "AlC, Al at 2.2 Å", "on_the_relaxed_bare_face": "each element's outermost atom lies at a depth of 0.0 Å for Al, 0.2 Å for C and 8.4 Å for N", "hse06_gap_eV": 2.3, "r2scan_rvv10_gap_without_spin_orbit_coupling_eV": 1.8, "spin_orbit_coupling_included": false, "bare_ionisation_energy_eV": 4.83, "bare_electron_affinity_eV": 2.53}, "film": {"formula": "Ga2AsP", "space_group": "P-4m2", "lattice_lengths_A": [3.912, 3.912, 5.561], "face": "(001)", "cells_in_the_ending": 2, "outer_planes_before_relaxing": "Ga, P₂ at 1.3 Å, Ga₂ at 2.7 Å", "on_the_relaxed_bare_face": "each element's outermost atom lies at a depth of 0.0 Å for Ga, 0.2 Å for P and 3.0 Å for As", "note": "The lattice lengths are the unstrained crystal's, and the bare levels the strained film's.", "hse06_gap_eV": 1.76, "r2scan_rvv10_gap_without_spin_orbit_coupling_eV": 1.45, "spin_orbit_coupling_included": true, "bare_ionisation_energy_eV": 5.18, "bare_electron_affinity_eV": 3.42}, "fit": "6 cells of Ga₂AsP(001) on 10 of Al₅C₃N(0001), with [1-10] along [1-100], in 95.6 Å² and 276 atoms; the film is strained by +4.0% and +0.1% in the plane and −1.7% along its normal", "values": {"valence_offset_eV": 0.87, "conduction_offset_eV": 0.33, "work_of_separation_J_per_m2": 0.89, "shortest_distance_across_A": 2.06, "interface_dipole_eV": 1.23, "alignment": "staggered (type II), with the lower conduction edge in Al₅C₃N and the higher valence edge in Ga₂AsP"}, "standard_errors": {}, "definitions": {"valence_offset_eV": "The film's valence edge less the substrate's.", "conduction_offset_eV": "The film's conduction edge less the substrate's.", "work_of_separation_J_per_m2": "The energy to part the interface into two relaxed slabs, with the film still strained.", "shortest_distance_across_A": "The shortest distance between an atom of the substrate and one of the film.", "interface_dipole_eV": "How far joining raises the film's levels against the substrate's, from where a common vacuum level puts them."}, "search": ["the learned potential PET-MAD, with D3's dispersion, relaxed 32 placings of 4 pairs of endings, and has a work of separation of 0.85 J/m² for this one", "Al₅C₃N ends, before relaxing and in one cell of its face, in AlC, Al at 2.2 Å", "Ga₂AsP(001) is made neutral by a partly filled outer plane, and ends, before relaxing and in 2 cells of its face, in Ga, P₂ at 1.3 Å, Ga₂ at 2.7 Å", "Ga₂AsP's indices are on its ordered cell's axes, and its (001) is the (100) face of its parent zincblende"], "other_endings": ["in the same DFT with Ga₂AsP ending in Ga, As₂ at 1.4 Å, Ga₂ at 2.9 Å, which ranks 0.10 J/m² behind: valence offset +0.98 eV, conduction offset +0.44 eV, dipole +1.18 eV and work of separation 0.79 J/m², with a bare ionisation energy of 5.03 eV for Ga₂AsP and Ga–C nearest across (its joined cell's furthest atom, of Ga, moved 0.82 Å)", "in the same DFT with Al₅C₃N ending in AlN, AlC at 2.1 Å, which ranks 0.31 J/m² behind: valence offset +0.76 eV, conduction offset +0.21 eV, dipole +0.67 eV and work of separation 0.58 J/m², with a bare ionisation energy of 5.27 eV for Al₅C₃N and Ga–N nearest across (its joined cell's furthest atom, of Ga, moved 0.80 Å)"], "bonding": "shortest distance across 2.06 Å (Ga–C, the film's atom first); contacts within 1.17 times their covalent radii and 0.7 Å of both atoms' shortest: Ga–C 3.1 per nm² at 2.06–2.12 Å, P–Al 5.2 per nm² at 2.52–2.63 Å, Ga–Al 5.2 per nm² at 2.57–2.78 Å", "structure": {"cell_A": [[0.0, 5.754, 0.0], [-16.611, 0.0, 0.0], [0.0, 0.0, 56.0]], "symbols": "Al N Al C Al C Al C Al Al N Al C Al C Al C Al Al N Al C Al C Al C Al Al N Al C Al C Al C Al Al N Al C Al C Al C Al Al N Al C Al C Al C Al Al N Al C Al C Al C Al Al N Al C Al C Al C Al Al N Al C Al C Al C Al Al N Al C Al C Al C Al Al N Al C Al C Al C Al Al N Al C Al C Al C Al Al N Al C Al C Al C Al Al N Al C Al C Al C Al Al N Al C Al C Al C Al Al N Al C Al C Al C Al Al N Al C Al C Al C Al Al N Al C Al C Al C Al Al N Al C Al C Al C Al Al N Al C Al C Al C Al Ga As As Ga Ga P P Ga Ga As As Ga Ga P P Ga Ga As As Ga Ga P P Ga Ga As As Ga Ga P P Ga Ga As As Ga Ga P P Ga Ga As As Ga Ga P P Ga Ga As As Ga Ga P P Ga Ga As As Ga Ga P P Ga Ga As As Ga Ga P P Ga Ga As As Ga Ga P P Ga Ga As As Ga Ga P P Ga Ga As As Ga Ga P P Ga", "substrate_atoms": 180, "positions_from_the_learned_potential_A": [[-11.63, 0.96, 7.71], [-13.29, 5.75, 7.57], [-13.29, 5.75, 9.6], [-11.63, 0.96, 9.92], [-11.63, 0.96, 11.83], [-13.29, -0.0, 12.82], [-13.29, 1.92, 13.81], [-13.29, 1.92, 15.73], [-13.29, -0.0, 16.02], [-13.29, 1.92, 18.01], [-13.29, -0.0, 18.01], [-13.29, -0.0, 20.0], [-13.29, 1.92, 20.29], [-13.27, 1.93, 22.19], [-13.28, 0.01, 23.2], [-11.67, 0.95, 24.23], [-11.63, 0.95, 26.24], [-13.37, 5.66, 26.61], [-13.29, 3.83, 7.71], [-14.95, 2.87, 7.57], [-14.95, 2.87, 9.6], [-13.29, 3.83, 9.92], [-13.29, 3.84, 11.83], [-14.95, 2.88, 12.82], [-14.95, 4.8, 13.81], [-14.95, 4.8, 15.73], [-14.95, 2.88, 16.02], [-14.95, 4.8, 18.01], [-14.95, 2.88, 18.01], [-14.95, 2.88, 20.0], [-14.95, 4.8, 20.29], [-14.93, 4.81, 22.2], [-14.94, 2.88, 23.14], [-13.34, 3.84, 24.19], [-13.33, 3.8, 26.1], [-14.98, 2.86, 26.58], [-8.3, 0.96, 7.71], [-9.96, 5.75, 7.57], [-9.97, 5.75, 9.6], [-8.3, 0.96, 9.92], [-8.31, 0.96, 11.83], [-9.97, -0.0, 12.82], [-9.97, 1.92, 13.81], [-9.97, 1.92, 15.73], [-9.97, -0.0, 16.02], [-9.97, 1.92, 18.01], [-9.97, -0.0, 18.01], [-9.97, -0.0, 20.0], [-9.97, 1.92, 20.29], [-9.98, 1.89, 22.19], [-9.99, 0.01, 23.2], [-8.28, 0.99, 24.15], [-8.32, 0.97, 26.05], [-9.91, 5.71, 26.23], [-9.97, 3.83, 7.71], [-11.63, 2.87, 7.57], [-11.63, 2.87, 9.6], [-9.96, 3.83, 9.92], [-9.97, 3.84, 11.83], [-11.63, 2.88, 12.82], [-11.63, 4.8, 13.81], [-11.63, 4.8, 15.73], [-11.63, 2.88, 16.02], [-11.63, 4.8, 18.01], [-11.63, 2.88, 18.01], [-11.63, 2.88, 20.0], [-11.63, 4.8, 20.29], [-11.64, 4.81, 22.21], [-11.64, 2.85, 23.21], [-9.94, 3.81, 24.09], [-9.96, 3.84, 25.98], [-11.63, 2.97, 26.27], [-4.98, 0.96, 7.71], [-6.64, 5.75, 7.57], [-6.64, 5.75, 9.6], [-4.98, 0.96, 9.92], [-4.98, 0.96, 11.83], [-6.64, -0.0, 12.82], [-6.64, 1.92, 13.81], [-6.64, 1.92, 15.73], [-6.64, -0.0, 16.02], [-6.64, 1.92, 18.01], [-6.64, -0.0, 18.01], [-6.64, -0.0, 20.0], [-6.64, 1.92, 20.29], [-6.61, 1.92, 22.21], [-6.62, 0.0, 23.24], [-5.02, 0.95, 24.36], [-5.0, 0.91, 26.43], [-6.83, 5.6, 26.53], [-6.64, 3.83, 7.71], [-8.3, 2.87, 7.57], [-8.3, 2.87, 9.6], [-6.64, 3.83, 9.92], [-6.64, 3.84, 11.83], [-8.31, 2.88, 12.82], [-8.31, 4.8, 13.81], [-8.31, 4.8, 15.73], [-8.31, 2.88, 16.02], [-8.31, 4.8, 18.01], [-8.31, 2.88, 18.01], [-8.31, 2.88, 20.0], [-8.31, 4.8, 20.29], [-8.28, 4.78, 22.2], [-8.29, 2.87, 23.14], [-6.64, 3.79, 24.22], [-6.66, 3.74, 26.14], [-8.37, 2.86, 26.46], [-1.66, 0.96, 7.71], [-3.32, 5.75, 7.57], [-3.32, 5.75, 9.6], [-1.66, 0.96, 9.92], [-1.66, 0.96, 11.83], [-3.32, -0.0, 12.82], [-3.32, 1.92, 13.81], [-3.32, 1.92, 15.73], [-3.32, -0.0, 16.02], [-3.32, 1.92, 18.01], [-3.32, -0.0, 18.01], [-3.32, -0.0, 20.0], [-3.32, 1.92, 20.29], [-3.35, 1.9, 22.22], [-3.34, 0.04, 23.27], [-1.67, 0.97, 24.21], [-1.6, 1.0, 26.23], [-3.24, 5.67, 26.7], [-3.32, 3.83, 7.71], [-4.98, 2.87, 7.57], [-4.98, 2.87, 9.6], [-3.32, 3.83, 9.92], [-3.32, 3.84, 11.83], [-4.98, 2.88, 12.82], [-4.98, 4.8, 13.81], [-4.98, 4.8, 15.73], [-4.98, 2.88, 16.02], [-4.98, 4.8, 18.01], [-4.98, 2.88, 18.01], [-4.98, 2.88, 20.0], [-4.98, 4.8, 20.29], [-5.01, 4.84, 22.22], [-4.99, 2.85, 23.23], [-3.38, 3.87, 24.14], [-3.33, 3.87, 26.03], [-4.93, 2.97, 26.59], [-14.95, 0.96, 7.71], [-16.61, 5.75, 7.57], [-16.61, 5.75, 9.6], [-14.95, 0.96, 9.92], [-14.95, 0.96, 11.83], [0.0, 0.0, 12.82], [-0.0, 1.92, 13.81], [-0.0, 1.92, 15.73], [0.0, 0.0, 16.02], [-0.0, 1.92, 18.01], [0.0, 0.0, 18.01], [0.0, 0.0, 20.0], [-0.0, 1.92, 20.29], [-0.0, 1.89, 22.19], [-0.01, 0.01, 23.22], [-14.88, 1.01, 24.19], [-14.92, 0.96, 26.11], [-16.5, 5.67, 26.13], [-16.61, 3.83, 7.71], [-1.66, 2.87, 7.57], [-1.66, 2.87, 9.6], [-16.61, 3.83, 9.92], [-16.61, 3.84, 11.83], [-1.66, 2.88, 12.82], [-1.66, 4.8, 13.81], [-1.66, 4.8, 15.73], [-1.66, 2.88, 16.02], [-1.66, 4.8, 18.01], [-1.66, 2.88, 18.01], [-1.66, 2.88, 20.0], [-1.66, 4.8, 20.29], [-1.66, 4.8, 22.22], [-1.67, 2.86, 23.19], [-16.57, 3.78, 24.1], [-16.59, 3.8, 25.99], [-1.67, 2.99, 26.2], [-14.38, 4.11, 48.43], [-1.71, 2.48, 48.34], [-15.97, 0.0, 48.34], [-14.38, 1.24, 46.85], [-0.53, 4.12, 46.83], [-1.92, 5.55, 45.48], [-15.76, 2.68, 45.49], [-0.53, 1.24, 44.18], [-14.38, 4.12, 44.18], [-1.92, 2.68, 42.76], [-15.76, 5.56, 42.76], [-14.38, 1.24, 41.35], [-0.53, 4.11, 41.35], [-1.92, 5.56, 40.03], [-15.76, 2.68, 40.03], [-0.53, 1.24, 38.71], [-14.38, 4.12, 38.71], [-1.92, 2.68, 37.3], [-15.76, 5.56, 37.3], [-14.38, 1.24, 35.88], [-0.53, 4.11, 35.88], [-1.92, 5.56, 34.56], [-15.76, 2.68, 34.56], [-0.52, 1.23, 33.25], [-14.38, 4.12, 33.21], [-1.88, 2.7, 31.88], [-15.8, 5.54, 31.8], [-14.44, 1.25, 30.4], [-0.58, 4.11, 30.35], [-2.24, 5.45, 29.15], [-15.79, 2.66, 28.99], [-0.88, 1.26, 28.21], [-8.85, 4.11, 48.43], [-12.78, 2.48, 48.34], [-10.44, 0.0, 48.34], [-8.84, 1.24, 46.85], [-11.61, 4.12, 46.83], [-13.0, 5.55, 45.48], [-10.22, 2.68, 45.49], [-11.61, 1.24, 44.18], [-8.84, 4.12, 44.18], [-12.99, 2.68, 42.76], [-10.22, 5.56, 42.76], [-8.84, 1.24, 41.35], [-11.61, 4.11, 41.35], [-12.99, 5.56, 40.03], [-10.22, 2.68, 40.03], [-11.61, 1.24, 38.71], [-8.84, 4.12, 38.71], [-12.99, 2.68, 37.3], [-10.22, 5.56, 37.3], [-8.84, 1.24, 35.88], [-11.61, 4.11, 35.88], [-12.99, 5.56, 34.56], [-10.22, 2.68, 34.56], [-11.61, 1.24, 33.21], [-8.85, 4.12, 33.24], [-13.0, 2.68, 31.79], [-10.21, 5.54, 31.8], [-8.77, 1.22, 30.41], [-11.55, 4.07, 30.36], [-13.1, 5.51, 29.11], [-10.0, 2.72, 29.04], [-11.51, 1.16, 28.29], [-3.31, 4.11, 48.43], [-7.25, 2.48, 48.34], [-4.9, 0.0, 48.34], [-3.3, 1.24, 46.85], [-6.07, 4.12, 46.83], [-7.46, 5.55, 45.48], [-4.68, 2.68, 45.49], [-6.07, 1.24, 44.18], [-3.3, 4.12, 44.18], [-7.46, 2.68, 42.76], [-4.69, 5.56, 42.76], [-3.3, 1.24, 41.35], [-6.07, 4.11, 41.35], [-7.45, 5.56, 40.03], [-4.69, 2.68, 40.03], [-6.07, 1.24, 38.71], [-3.3, 4.12, 38.71], [-7.46, 2.68, 37.3], [-4.69, 5.56, 37.3], [-3.3, 1.24, 35.88], [-6.07, 4.11, 35.88], [-7.45, 5.56, 34.56], [-4.69, 2.68, 34.56], [-6.09, 1.26, 33.28], [-3.3, 4.13, 33.26], [-7.45, 2.68, 31.86], [-4.71, 5.58, 31.92], [-3.32, 1.29, 30.55], [-6.06, 4.13, 30.48], [-7.37, 5.52, 29.07], [-4.5, 2.91, 29.2], [-5.63, 1.13, 28.41]], "relaxed_positions_A": [[-11.63, 0.96, 7.71], [-13.29, 5.75, 7.57], [-13.29, 5.75, 9.6], [-11.63, 0.96, 9.92], [-11.63, 0.96, 11.83], [-13.29, 0.0, 12.82], [-13.29, 1.92, 13.81], [-13.29, 1.92, 15.73], [-13.29, 0.0, 16.02], [-13.29, 1.92, 18.01], [-13.29, 0.0, 18.01], [-13.29, 0.0, 20.0], [-13.29, 1.92, 20.29], [-13.27, 1.93, 22.2], [-13.27, 0.01, 23.21], [-11.66, 0.95, 24.25], [-11.63, 0.95, 26.26], [-13.37, 5.65, 26.63], [-13.29, 3.83, 7.71], [-14.95, 2.87, 7.57], [-14.95, 2.87, 9.6], [-13.29, 3.83, 9.92], [-13.29, 3.84, 11.83], [-14.95, 2.88, 12.82], [-14.95, 4.8, 13.81], [-14.95, 4.8, 15.73], [-14.95, 2.88, 16.02], [-14.95, 4.8, 18.01], [-14.95, 2.88, 18.01], [-14.95, 2.88, 20.0], [-14.95, 4.8, 20.29], [-14.93, 4.81, 22.21], [-14.94, 2.88, 23.15], [-13.33, 3.84, 24.21], [-13.32, 3.78, 26.12], [-14.97, 2.86, 26.6], [-8.3, 0.96, 7.71], [-9.96, 5.75, 7.57], [-9.97, 5.75, 9.6], [-8.3, 0.96, 9.92], [-8.31, 0.96, 11.83], [-9.97, 0.0, 12.82], [-9.97, 1.92, 13.81], [-9.97, 1.92, 15.73], [-9.97, 0.0, 16.02], [-9.97, 1.92, 18.01], [-9.97, 0.0, 18.01], [-9.97, 0.0, 20.0], [-9.97, 1.92, 20.29], [-9.98, 1.89, 22.2], [-9.99, 0.01, 23.19], [-8.28, 0.99, 24.16], [-8.32, 0.97, 26.05], [-9.9, 5.71, 26.27], [-9.97, 3.83, 7.71], [-11.63, 2.87, 7.57], [-11.63, 2.87, 9.6], [-9.96, 3.83, 9.92], [-9.97, 3.84, 11.83], [-11.63, 2.88, 12.82], [-11.63, 4.8, 13.81], [-11.63, 4.8, 15.73], [-11.63, 2.88, 16.02], [-11.63, 4.8, 18.01], [-11.63, 2.88, 18.01], [-11.63, 2.88, 20.0], [-11.63, 4.8, 20.29], [-11.64, 4.82, 22.21], [-11.64, 2.85, 23.21], [-9.94, 3.82, 24.11], [-9.96, 3.84, 25.99], [-11.61, 2.98, 26.31], [-4.98, 0.96, 7.71], [-6.64, 5.75, 7.57], [-6.64, 5.75, 9.6], [-4.98, 0.96, 9.92], [-4.98, 0.96, 11.83], [-6.64, 0.0, 12.82], [-6.64, 1.92, 13.81], [-6.64, 1.92, 15.73], [-6.64, 0.0, 16.02], [-6.64, 1.92, 18.01], [-6.64, 0.0, 18.01], [-6.64, 0.0, 20.0], [-6.64, 1.92, 20.29], [-6.61, 1.92, 22.21], [-6.62, 0.0, 23.24], [-5.01, 0.94, 24.38], [-5.01, 0.9, 26.44], [-6.83, 5.6, 26.53], [-6.64, 3.83, 7.71], [-8.3, 2.87, 7.57], [-8.3, 2.87, 9.6], [-6.64, 3.83, 9.92], [-6.64, 3.84, 11.83], [-8.31, 2.88, 12.82], [-8.31, 4.8, 13.81], [-8.31, 4.8, 15.73], [-8.31, 2.88, 16.02], [-8.31, 4.8, 18.01], [-8.31, 2.88, 18.01], [-8.31, 2.88, 20.0], [-8.31, 4.8, 20.29], [-8.28, 4.78, 22.21], [-8.29, 2.87, 23.15], [-6.64, 3.78, 24.24], [-6.66, 3.73, 26.15], [-8.37, 2.85, 26.49], [-1.66, 0.96, 7.71], [-3.32, 5.75, 7.57], [-3.32, 5.75, 9.6], [-1.66, 0.96, 9.92], [-1.66, 0.96, 11.83], [-3.32, 0.0, 12.82], [-3.32, 1.92, 13.81], [-3.32, 1.92, 15.73], [-3.32, 0.0, 16.02], [-3.32, 1.92, 18.01], [-3.32, 0.0, 18.01], [-3.32, 0.0, 20.0], [-3.32, 1.92, 20.29], [-3.36, 1.9, 22.22], [-3.34, 0.04, 23.26], [-1.68, 0.98, 24.22], [-1.6, 1.0, 26.25], [-3.24, 5.66, 26.73], [-3.32, 3.83, 7.71], [-4.98, 2.87, 7.57], [-4.98, 2.87, 9.6], [-3.32, 3.83, 9.92], [-3.32, 3.84, 11.83], [-4.98, 2.88, 12.82], [-4.98, 4.8, 13.81], [-4.98, 4.8, 15.73], [-4.98, 2.88, 16.02], [-4.98, 4.8, 18.01], [-4.98, 2.88, 18.01], [-4.98, 2.88, 20.0], [-4.98, 4.8, 20.29], [-5.02, 4.84, 22.23], [-4.99, 2.85, 23.23], [-3.38, 3.86, 24.16], [-3.33, 3.86, 26.04], [-4.93, 2.96, 26.62], [-14.95, 0.96, 7.71], [-16.61, 5.75, 7.57], [-16.61, 5.75, 9.6], [-14.95, 0.96, 9.92], [-14.95, 0.96, 11.83], [0.0, 0.0, 12.82], [0.0, 1.92, 13.81], [0.0, 1.92, 15.73], [0.0, 0.0, 16.02], [0.0, 1.92, 18.01], [0.0, 0.0, 18.01], [0.0, 0.0, 20.0], [0.0, 1.92, 20.29], [-0.01, 1.89, 22.2], [-0.01, 0.01, 23.22], [-14.88, 1.01, 24.2], [-14.91, 0.96, 26.12], [-16.5, 5.68, 26.15], [-16.61, 3.83, 7.71], [-1.66, 2.87, 7.57], [-1.66, 2.87, 9.6], [-16.61, 3.83, 9.92], [-16.61, 3.84, 11.83], [-1.66, 2.88, 12.82], [-1.66, 4.8, 13.81], [-1.66, 4.8, 15.73], [-1.66, 2.88, 16.02], [-1.66, 4.8, 18.01], [-1.66, 2.88, 18.01], [-1.66, 2.88, 20.0], [-1.66, 4.8, 20.29], [-1.66, 4.8, 22.22], [-1.67, 2.86, 23.19], [-16.57, 3.79, 24.12], [-16.59, 3.81, 26.0], [-1.66, 3.0, 26.22], [-14.39, 4.11, 48.46], [-1.72, 2.48, 48.37], [-15.98, 0.0, 48.37], [-14.38, 1.24, 46.87], [-0.54, 4.12, 46.86], [-1.93, 5.55, 45.51], [-15.76, 2.68, 45.51], [-0.54, 1.24, 44.2], [-14.38, 4.12, 44.2], [-1.93, 2.68, 42.79], [-15.77, 5.55, 42.79], [-14.38, 1.24, 41.38], [-0.54, 4.11, 41.38], [-1.92, 5.55, 40.06], [-15.77, 2.68, 40.06], [-0.54, 1.24, 38.74], [-14.38, 4.12, 38.74], [-1.93, 2.68, 37.32], [-15.77, 5.55, 37.32], [-14.38, 1.24, 35.91], [-0.54, 4.11, 35.91], [-1.92, 5.55, 34.59], [-15.77, 2.68, 34.59], [-0.53, 1.22, 33.28], [-14.38, 4.12, 33.25], [-1.89, 2.69, 31.91], [-15.8, 5.54, 31.82], [-14.44, 1.25, 30.42], [-0.58, 4.09, 30.38], [-2.24, 5.44, 29.16], [-15.81, 2.65, 29.0], [-0.88, 1.25, 28.23], [-8.85, 4.11, 48.46], [-12.79, 2.48, 48.37], [-10.44, 0.0, 48.37], [-8.85, 1.24, 46.87], [-11.62, 4.12, 46.86], [-13.0, 5.55, 45.51], [-10.23, 2.68, 45.51], [-11.62, 1.24, 44.2], [-8.85, 4.12, 44.2], [-13.0, 2.68, 42.79], [-10.23, 5.55, 42.79], [-8.85, 1.24, 41.38], [-11.62, 4.11, 41.38], [-13.0, 5.55, 40.06], [-10.23, 2.68, 40.06], [-11.62, 1.24, 38.74], [-8.85, 4.12, 38.74], [-13.0, 2.68, 37.32], [-10.23, 5.55, 37.32], [-8.85, 1.24, 35.91], [-11.62, 4.11, 35.91], [-13.0, 5.55, 34.59], [-10.23, 2.68, 34.59], [-11.61, 1.23, 33.24], [-8.85, 4.12, 33.28], [-13.01, 2.68, 31.82], [-10.21, 5.54, 31.83], [-8.77, 1.21, 30.44], [-11.55, 4.06, 30.39], [-13.08, 5.51, 29.13], [-10.0, 2.73, 29.05], [-11.5, 1.17, 28.3], [-3.32, 4.11, 48.46], [-7.25, 2.48, 48.37], [-4.91, 0.0, 48.37], [-3.31, 1.24, 46.87], [-6.08, 4.12, 46.86], [-7.47, 5.55, 45.51], [-4.69, 2.68, 45.51], [-6.08, 1.24, 44.2], [-3.31, 4.12, 44.2], [-7.46, 2.68, 42.79], [-4.69, 5.55, 42.79], [-3.31, 1.24, 41.38], [-6.08, 4.11, 41.38], [-7.46, 5.55, 40.06], [-4.69, 2.68, 40.06], [-6.08, 1.24, 38.74], [-3.31, 4.12, 38.74], [-7.46, 2.68, 37.32], [-4.69, 5.55, 37.32], [-3.31, 1.24, 35.91], [-6.08, 4.11, 35.91], [-7.46, 5.55, 34.59], [-4.69, 2.68, 34.59], [-6.09, 1.25, 33.3], [-3.31, 4.13, 33.29], [-7.46, 2.68, 31.88], [-4.72, 5.57, 31.93], [-3.32, 1.27, 30.57], [-6.07, 4.12, 30.49], [-7.39, 5.51, 29.08], [-4.5, 2.9, 29.21], [-5.64, 1.11, 28.43]], "largest_force_eV_per_A": 0.031}, "notes_on_the_results": {"warnings": ["Ga₂AsP's bare levels, and so the dipole, are those of its partly filled plane, and may be far from a real surface's. So may the line-up, where the crystals hardly bond."]}, "run_times": ["structure search with the learned potential PET-MAD and D3 (276 atoms): 468 s on 16 vCPUs (AMD EPYC).", "r²SCAN+rVV10 potentials and edges of a bulk crystal in our DFT code, 2 runs (4 to 18 atoms): 7 to 10 s each on 16 vCPUs (AMD EPYC, Intel Xeon).", "HSE06 band edges of a bulk crystal in our DFT code, 2 runs (4 to 18 atoms): 6 to 8 s each on 16 vCPUs (AMD EPYC).", "r²SCAN+rVV10 relaxation of a slab in our DFT code, 7 runs (96 to 276 atoms): 196 to 2,343 s each on 16 vCPUs (Intel Xeon).", "r²SCAN+rVV10 single point of a slab in our DFT code, 7 runs (96 to 276 atoms): 70 to 1,170 s each on 16 vCPUs (AMD EPYC, Intel Xeon)."]}